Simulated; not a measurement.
{"material": "P-6c2 BaTiSi₃O₉(0001) on P-3m1 AgBiS₂(0001)", "family": "junctions of semiconductors and insulators", "design": {"substrate": "AgBiS2", "film": "BaTiSi3O9", "fit": 1}, "method": "Our DFT code. r²SCAN+rVV10 with PAW at 480 eV and a dipole correction, on two stoichiometric slabs that meet at one interface, in vacuum. A metal's slab is about 12 Å thick, and another's about 18 to 22 Å, or less in the densest crystals. The learned potential PET-MAD, with D3, thins the strained film, relaxes each slab's far face, and searches the placings of a few stored endings. It moves a magnetic metal, and some other magnets, only as a whole, and those thin as a usual metal does. For up to three pairs of endings, DFT then relaxes up to 6 Å on each side of the interface, with the rest of the film rigid, and the same atoms of each slab alone. The values are those of the pair with the highest work of separation less the cost of its two cuts, which is the potential's less what the bare slabs gain in DFT. Band edges are the unstrained bulk crystals' in HSE06, plus spin–orbit shifts from r²SCAN in VASP where an element is as heavy as Cu (in a magnet, only with Se, Br, Te or I). They are lined up by the atoms' potentials in each slab's middle, and followed to the interface along any field there. Where a metal's carriers enter r²SCAN's own bands, they are read just behind the relaxed atoms. The crystals were relaxed once beforehand in VASP's r²SCAN+rVV10, and PET-MAD ranked their faces.", "check_against_measurements": {"summary": "The valence offsets were compared with published measurements on 103 pairs, whatever face was measured, and the conduction offsets on 40, many of them derived from measured gaps. They were 0.91 and 0.93 eV off (root mean square). Half of the valence offsets were within 0.38 eV, but 19 missed by over 1 eV, and the worst by 3.9 eV. Sorted afterwards, those with a face that is said to be made neutral by a partly filled plane, or with a warning of a field, did no better than predicting no change, and those with a gap of over 6 eV were about 1.2 eV off. The work and the dipole are unchecked. About a fifth of the library was added after this comparison: most of its magnets, ordered alloys and semimetals, every crystal of over 24 atoms, and those with Pr, Nd or a noble gas.", "properties": {"valence offset": {"bar": "missed, with a mean error in a change of 0.92 eV, against a bar of 0.35 and 1.76 for predicting no change", "least_change_taken_as_resolved": "0.95 eV"}, "conduction offset": {"bar": "missed, with a mean error in a change of 0.70 eV, against a bar of 0.35 and 1.42 for predicting no change", "least_change_taken_as_resolved": "0.95 eV"}}}, "no_result": "The band edges of bulk AgBiS₂ couldn't be calculated, so no DFT was run on the interface. The electrons did not reach self-consistency.", "run_times": ["r²SCAN+rVV10 potentials and edges of a bulk crystal in our DFT code, 2 runs (12 to 28 atoms): 5 to 8 s each on 16 vCPUs (AMD EPYC).", "HSE06 band edges of a bulk crystal in our DFT code (12 atoms): 21 s on 16 vCPUs (Intel Xeon).", "HSE06 band edges of a bulk crystal in our DFT code (28 atoms): 24 s on 60 vCPUs (Intel Xeon).", "structure search with the learned potential PET-MAD and D3 (256 atoms): 1,132 s on 16 vCPUs (Intel Xeon)."]}